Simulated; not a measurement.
{"series": "Light impurities in Ru, between the sites", "what_changes": "the guest", "about": "These values are gathered from the members' own records, and the series may have further members that aren't given here. A pair of members is compared in the methods that have both. The methods disagree on it if two put it in opposite orders, each by more than any stated margin, and it's otherwise too close to tell if one is within that margin. Signs are counted likewise. A percentage is null where the mean size is within the margin. Agreement between methods doesn't show that they're right.", "quantities": [{"quantity": "the static solution energy from the guest's element, in eV", "methods_and_checks": [{"for": ["H"], "about": "Calculated in VASP, in an ideal crystal, at r²SCAN's structures, which began from learned potentials' searches. The other methods are single points. A check against measurements of hydrogen in metals met our marks for the heats of solution, solubilities and vacancies' binding or dissociation energies."}, {"for": ["B", "C", "N", "O"], "about": "Calculated in VASP, in an ideal crystal, at r²SCAN's structures, which began from learned potentials' searches. The other methods are single points. A check against measurements of B, C, N or O in metals missed our marks for the heats of solution."}, {"for": ["F", "P", "S", "Cl", "Ar", "Br", "I"], "about": "Calculated in VASP, in an ideal crystal, at r²SCAN's structures, which began from learned potentials' searches. The other methods are single points. We found no sound measurement for this sort of guest and host, so these values are unchecked."}], "members": [{"member": "H", "note": "The guest's element is taken as H₂ gas.", "r²SCAN": 0.3, "r²SCAN+rVV10": 0.27, "PBEsol": 0.1, "RPBE": 0.4}, {"member": "B", "note": "The guest's element is taken as α-rhombohedral B.", "r²SCAN": 0.97, "r²SCAN+rVV10": 1.02, "PBEsol": 1.03, "RPBE": 0.82}, {"member": "C", "note": "The guest's element is taken as diamond, which is not its standard state.", "r²SCAN": 1.64, "r²SCAN+rVV10": 1.68, "PBEsol": 1.59, "RPBE": 1.44}, {"member": "N", "note": "The guest's element is taken as N₂ gas.", "r²SCAN": 1.83, "r²SCAN+rVV10": 1.73, "PBEsol": 1.58, "RPBE": 2.11}, {"member": "O", "note": "The guest's element is taken as O₂ gas.", "r²SCAN": 1.15, "r²SCAN+rVV10": 1.12, "PBEsol": 1.25, "RPBE": 1.56}, {"member": "F", "note": "The guest's element is taken as F₂ gas.", "r²SCAN": 3.12, "r²SCAN+rVV10": 3.14, "PBEsol": 3.6, "RPBE": 3.61}, {"member": "P", "note": "The guest's element is taken as P₂ gas, which is not its standard state. Its own record lists a doubt.", "r²SCAN": 2.4, "r²SCAN+rVV10": 2.35, "PBEsol": 2.36, "RPBE": 2.45}, {"member": "S", "note": "The guest's element is taken as S₂ gas, which is not its standard state. Its own record lists a doubt.", "r²SCAN": 3.37, "r²SCAN+rVV10": 3.3, "PBEsol": 3.13, "RPBE": 3.37}, {"member": "Cl", "note": "The guest's element is taken as Cl₂ gas. Its own record lists a doubt.", "r²SCAN": 6.8, "r²SCAN+rVV10": 6.73, "PBEsol": 6.63, "RPBE": 6.87}, {"member": "Ar", "note": "The guest's element is taken as Ar gas. Its own record lists a doubt.", "r²SCAN": 14.09, "r²SCAN+rVV10": 14.06, "PBEsol": 13.77, "RPBE": 14.04}, {"member": "Br", "note": "The guest's element is taken as Br₂ gas, which is not its standard state. Its own record lists a doubt.", "r²SCAN": 9.48, "r²SCAN+rVV10": 9.48, "PBEsol": 9.37, "RPBE": 9.31}, {"member": "I", "note": "The guest's element is taken as I₂ gas, which is not its standard state. In its lowest form the guest has taken a host atom's site, and pushed that atom out. Its own record lists a doubt.", "r²SCAN": 11.88, "r²SCAN+rVV10": 11.88, "PBEsol": 11.74, "RPBE": 11.44}], "agreement": {"margin": 0.03, "all methods": {"on_each_member's_sign": {"agree": 12, "disagree": 0}, "on_each_pair's_order": {"agree": 63, "disagree": 2, "too_close_to_tell": 1}}, "r²SCAN+rVV10 against r²SCAN": {"on_each_member's_sign": {"agree": 12, "disagree": 0}, "on_each_pair's_order": {"agree": 66, "disagree": 0}, "mean_difference": -0.0225, "mean_absolute_difference_as_percent_of_the_mean_size": 0.9, "mean_absolute_difference_in_changes_between_members_as_percent_of_their_mean_size": 1.1}, "PBEsol against r²SCAN": {"on_each_member's_sign": {"agree": 12, "disagree": 0}, "on_each_pair's_order": {"agree": 64, "disagree": 1, "too_close_to_tell": 1}, "mean_difference": -0.0733, "mean_absolute_difference_as_percent_of_the_mean_size": 3.8, "mean_absolute_difference_in_changes_between_members_as_percent_of_their_mean_size": 4.5}, "RPBE against r²SCAN": {"on_each_member's_sign": {"agree": 12, "disagree": 0}, "on_each_pair's_order": {"agree": 64, "disagree": 2}, "mean_difference": 0.0325, "mean_absolute_difference_as_percent_of_the_mean_size": 4.2, "mean_absolute_difference_in_changes_between_members_as_percent_of_their_mean_size": 6.1}}}, {"quantity": "the static migration barrier in the easiest direction, in eV", "methods_and_checks": [{"for": ["H"], "about": "Calculated in VASP, in an ideal crystal, at r²SCAN's structures, which began from learned potentials' searches. The other methods are single points. A check against measurements of hydrogen in metals missed our marks for the activation energies."}, {"for": ["B", "C", "N", "O"], "about": "Calculated in VASP, in an ideal crystal, at r²SCAN's structures, which began from learned potentials' searches. The other methods are single points. A check against measurements of B, C, N or O in metals missed our marks for the diffusivities."}, {"for": ["F", "P", "S", "Cl", "Ar", "Br", "I"], "about": "Calculated in VASP, in an ideal crystal, at r²SCAN's structures, which began from learned potentials' searches. The other methods are single points. We found no sound measurement for this sort of guest and host, so these values are unchecked."}], "members": [{"member": "H", "r²SCAN": 0.5, "r²SCAN+rVV10": 0.52, "PBEsol": 0.57, "RPBE": 0.49}, {"member": "B", "r²SCAN": 1.74, "r²SCAN+rVV10": 1.76, "PBEsol": 1.81, "RPBE": 1.67}, {"member": "C", "r²SCAN": 1.46, "r²SCAN+rVV10": 1.48, "PBEsol": 1.58, "RPBE": 1.41}, {"member": "N", "r²SCAN": 1.01, "r²SCAN+rVV10": 1.04, "PBEsol": 1.08, "RPBE": 0.9}, {"member": "O", "r²SCAN": 1.15, "r²SCAN+rVV10": 1.14, "PBEsol": 1.07, "RPBE": 0.99}, {"member": "F", "note": "With vacancies in equilibrium, r²SCAN has only about 10^-12 of the guests as interstitials at 400 °C.", "r²SCAN": 0.56, "r²SCAN+rVV10": 0.54, "PBEsol": 0.47, "RPBE": 0.46}, {"member": "P", "note": "With vacancies in equilibrium, r²SCAN has only about 10^-25 of the guests as interstitials at 400 °C. Its own record lists a doubt.", "r²SCAN": 0.93, "r²SCAN+rVV10": 0.93, "PBEsol": 0.95, "RPBE": 0.88}, {"member": "S", "note": "With vacancies in equilibrium, r²SCAN has only about 10^-18 of the guests as interstitials at 400 °C. Its own record lists a doubt.", "r²SCAN": 0.9, "r²SCAN+rVV10": 0.92, "PBEsol": 0.97, "RPBE": 0.88}, {"member": "Cl", "note": "With vacancies in equilibrium, r²SCAN has only about 10^-25 of the guests as interstitials at 400 °C. Its own record lists a doubt.", "r²SCAN": 0.89, "r²SCAN+rVV10": 0.91, "PBEsol": 0.93, "RPBE": 0.83}, {"member": "Ar", "note": "With vacancies in equilibrium, r²SCAN has only about 10^-40 of the guests as interstitials at 400 °C. Its own record lists a doubt.", "r²SCAN": 0.91, "r²SCAN+rVV10": 0.92, "PBEsol": 0.9, "RPBE": 0.81}, {"member": "Br", "note": "With vacancies in equilibrium, r²SCAN has only about 10^-42 of the guests as interstitials at 400 °C. Its own record lists a doubt.", "r²SCAN": 0.64, "r²SCAN+rVV10": 0.64, "PBEsol": 0.6, "RPBE": 0.6}, {"member": "I", "note": "In its lowest form the guest has taken a host atom's site, and pushed that atom out. With vacancies in equilibrium, r²SCAN has only about 10^-60 of the guests as interstitials at 400 °C. Its own record lists a doubt.", "r²SCAN+rVV10": 0.7, "PBEsol": 0.72, "RPBE": 0.66}]}, {"quantity": "log₁₀ of a lone interstitial's diffusivity in m²/s, in the fastest direction at 400 °C, by transition-state theory with the guest's own vibrations", "methods_and_checks": [{"for": ["H"], "about": "Calculated in VASP, in an ideal crystal, at r²SCAN's structures, which began from learned potentials' searches. The other methods are single points. A check against measurements of hydrogen in metals missed our marks for the activation energies."}, {"for": ["B", "C", "N", "O"], "about": "Calculated in VASP, in an ideal crystal, at r²SCAN's structures, which began from learned potentials' searches. The other methods are single points. A check against measurements of B, C, N or O in metals missed our marks for the diffusivities."}, {"for": ["F", "P", "S", "Cl", "Ar", "Br", "I"], "about": "Calculated in VASP, in an ideal crystal, at r²SCAN's structures, which began from learned potentials' searches. The other methods are single points. We found no sound measurement for this sort of guest and host, so these values are unchecked."}], "members": [{"member": "H", "r²SCAN": -10.5, "r²SCAN+rVV10": -10.6, "PBEsol": -11.0, "RPBE": -10.4}, {"member": "B", "r²SCAN": -19.2, "r²SCAN+rVV10": -19.4, "PBEsol": -19.7, "RPBE": -18.7}, {"member": "C", "r²SCAN": -17.2, "r²SCAN+rVV10": -17.4, "PBEsol": -18.2, "RPBE": -16.8}, {"member": "N", "r²SCAN": -14.2, "r²SCAN+rVV10": -14.4, "PBEsol": -14.7, "RPBE": -13.3}, {"member": "O", "r²SCAN": -15.0, "r²SCAN+rVV10": -15.0, "PBEsol": -14.5, "RPBE": -13.9}, {"member": "F", "note": "With vacancies in equilibrium, r²SCAN has only about 10^-12 of the guests as interstitials at 400 °C.", "r²SCAN": -10.9, "r²SCAN+rVV10": -10.8, "PBEsol": -10.2, "RPBE": -10.1}, {"member": "P", "note": "With vacancies in equilibrium, r²SCAN has only about 10^-25 of the guests as interstitials at 400 °C. Its own record lists a doubt.", "r²SCAN": -13.4, "r²SCAN+rVV10": -13.4, "PBEsol": -13.5, "RPBE": -12.9}, {"member": "S", "note": "With vacancies in equilibrium, r²SCAN has only about 10^-18 of the guests as interstitials at 400 °C. Its own record lists a doubt.", "r²SCAN": -12.9, "r²SCAN+rVV10": -13.1, "PBEsol": -13.5, "RPBE": -12.7}, {"member": "Cl", "note": "With vacancies in equilibrium, r²SCAN has only about 10^-25 of the guests as interstitials at 400 °C. Its own record lists a doubt.", "r²SCAN": -13.0, "r²SCAN+rVV10": -13.1, "PBEsol": -13.3}, {"member": "Ar", "note": "With vacancies in equilibrium, r²SCAN has only about 10^-40 of the guests as interstitials at 400 °C. Its own record lists a doubt.", "r²SCAN": -13.3, "r²SCAN+rVV10": -13.3, "PBEsol": -13.2, "RPBE": -12.5}, {"member": "Br", "note": "With vacancies in equilibrium, r²SCAN has only about 10^-42 of the guests as interstitials at 400 °C. Its own record lists a doubt.", "r²SCAN": -11.3, "r²SCAN+rVV10": -11.3, "PBEsol": -11.0, "RPBE": -11.0}, {"member": "I", "note": "In its lowest form the guest has taken a host atom's site, and pushed that atom out. With vacancies in equilibrium, r²SCAN has only about 10^-60 of the guests as interstitials at 400 °C. Its own record lists a doubt.", "r²SCAN+rVV10": -12.7, "PBEsol": -12.8, "RPBE": -12.3}]}]}